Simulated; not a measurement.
{"series": "Local modes of v_Si–H_i in silicon, by charge", "what_changes": "the charge", "about": "These values are gathered from the members' own records, and the series may have further members that aren't given here. A pair of members is compared in the methods that have both. The methods disagree on it if two put it in opposite orders, each by more than any stated margin, and it's otherwise too close to tell if one is within that margin. Signs are counted likewise. A percentage is null where the mean size is within the margin. Agreement between methods doesn't show that they're right.", "quantities": [{"quantity": "the harmonic wavenumber of the highest local vibrational mode of the defect's light atoms and their neighbours, in cm⁻¹", "methods_and_checks": ["Plane-wave PAW DFT in VASP, by finite displacements, in cells of 64 to 224 sites. Each method relaxes the defect itself, on one fixed lattice. A mode counts as local only outside the host's phonon bands, so a defect with none may still vibrate faster than one whose mode lies in a gap between them. Another method's value is for the mode that is highest in r²SCAN, though it may not be that method's own highest. It's r²SCAN's value times their ratio, which may be from a smaller cell or fewer k-points. A small v is a vacancy. For modes of H, r²SCAN passed a check against 43 measured lines, mostly stretches, in Si, Ge, III–V and II–VI compounds and oxides. Taking the anharmonic fundamental where one is given, it was 3.3% off on average and 12% at worst, and its changes between defects in one host were 15% off, with the right sign in all 61 that were over 3%. Ten of those stretches have only a harmonic value, which was 5% too high on average. With the same anharmonic shifts, HSE06 was about 4% off (mostly too high), PBEsol 6% (mostly too low) and RPBE 3%."], "members": [{"member": "-1", "note": "In r²SCAN it lies 313% above the host's phonon bands. The light atom with the largest share is H (97%), which is nearest to Si at 1.48 Å. Its spin is undecided.", "r²SCAN": 2147.0, "HSE06": 2153.0, "PBEsol": 1985.0, "RPBE": 2072.0}, {"member": "0", "note": "In r²SCAN it lies 316% above the host's phonon bands. The light atom with the largest share is H (97%), which is nearest to Si at 1.48 Å.", "r²SCAN": 2160.0, "HSE06": 2167.0, "PBEsol": 2008.0, "RPBE": 2091.0}, {"member": "+1", "note": "In r²SCAN it lies 323% above the host's phonon bands. The light atom with the largest share is H (97%), which is nearest to Si at 1.48 Å.", "r²SCAN": 2196.0, "HSE06": 2198.0, "PBEsol": 2057.0, "RPBE": 2132.0}], "agreement": {"margin": 10.0, "all methods": {"on_each_member's_sign": {"agree": 3, "disagree": 0}, "on_each_pair's_order": {"agree": 3, "disagree": 0}}, "HSE06 against r²SCAN": {"on_each_member's_sign": {"agree": 3, "disagree": 0}, "on_each_pair's_order": {"agree": 3, "disagree": 0}, "mean_difference": 5.0, "mean_absolute_difference_as_percent_of_the_mean_size": 0.2, "mean_absolute_difference_in_changes_between_members_as_percent_of_their_mean_size": 10.2}, "PBEsol against r²SCAN": {"on_each_member's_sign": {"agree": 3, "disagree": 0}, "on_each_pair's_order": {"agree": 3, "disagree": 0}, "mean_difference": -151.0, "mean_absolute_difference_as_percent_of_the_mean_size": 7.0, "mean_absolute_difference_in_changes_between_members_as_percent_of_their_mean_size": 46.9}, "RPBE against r²SCAN": {"on_each_member's_sign": {"agree": 3, "disagree": 0}, "on_each_pair's_order": {"agree": 3, "disagree": 0}, "mean_difference": -69.3, "mean_absolute_difference_as_percent_of_the_mean_size": 3.2, "mean_absolute_difference_in_changes_between_members_as_percent_of_their_mean_size": 22.4}}}]}